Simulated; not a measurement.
{"material": "Cmc2₁ Gd₃GaO₆(110) on R-3c TeO₃(01-12)", "family": "junctions of semiconductors and insulators", "design": {"substrate": "TeO3", "film": "Gd3GaO6", "fit": 1}, "method": "One abrupt interface between two stoichiometric slabs in vacuum, at 0 K, with the film strained to the substrate. Indices are on the axes of each space group's standard setting. Each crystal was relaxed beforehand in r²SCAN+rVV10 in VASP. The learned potential PET-MAD ranked its faces and endings, and with D3 chose the arrangement, and but for magnetic metals and some other magnets set the film's thinning and inner displacements and each slab's far face, which DFT holds as they are. r²SCAN+rVV10 in our DFT code (PAW, 480 eV, dipole correction) relaxed up to 6 Å on each side of the interface, and the same atoms of each slab alone, for up to three pairs of endings. The values are those of the pair with the highest work of separation less the cost of its two cuts, which is the potential's less what the bare slabs gain in DFT. Band edges are those of the unstrained bulk crystals in HSE06, plus any spin–orbit shift from r²SCAN in VASP, lined up by the atoms' potentials in each slab's middle, and followed to the interface along any field there.", "check_against_measurements": {"summary": "The valence offsets were compared with published measurements on 103 pairs, whatever face was measured, and the conduction offsets on 40, many of them derived from measured gaps. They were 0.91 and 0.93 eV off (root mean square). Half of the valence offsets were within 0.38 eV, but 19 missed by over 1 eV, and the worst by 3.9 eV. Sorted afterwards, those with a face that is said to be made neutral by a partly filled plane, or with a warning of a field, did no better than predicting no change, and those with a gap of over 6 eV were about 1.2 eV off. The work and the dipole are unchecked. About a fifth of the library was added after this comparison: most of its magnets, ordered alloys and semimetals, every crystal of over 24 atoms, and those with Pr, Nd or a noble gas.", "properties": {"valence offset": {"bar": "missed, with a mean error in a change of 0.92 eV, against a bar of 0.35 and 1.76 for predicting no change", "least_change_taken_as_resolved": "0.95 eV"}, "conduction offset": {"bar": "missed, with a mean error in a change of 0.70 eV, against a bar of 0.35 and 1.42 for predicting no change", "least_change_taken_as_resolved": "0.95 eV"}}}, "known_limit": "Where our DFT code holds a lanthanide's 4f shell in the core, it uses pslibrary's PAW files with an added f projector. That projector was set by agreement with VASP, so a repeat in VASP isn't wholly independent. Our DFT code often warns that a k-mesh, which is shifted off Γ, lacks the crystal's symmetry. For 107 bulk crystals with that warning, the HSE06 gaps were within 0.1 eV of VASP's. Its effect on the slabs is untested.", "warnings": ["The 4f electrons of Gd are held in the core, as for a trivalent atom, by pslibrary's PAW files with an added f projector that was set by agreement with VASP.", "Nothing tests how far the two crystals would react in time, or whether this interface could be grown. Other faces, endings or oxygen contents can give very different values."], "caution": "Some of these results are doubtful; see the notes after them.", "substrate": {"formula": "TeO3", "space_group": "R-3c", "lattice_lengths_A": [4.883, 4.883, 13.041], "face": "(01-12)", "cells_in_the_ending": 1, "outer_planes_before_relaxing": "O, O₂ at 1.3 Å, Te₂ at 1.8 Å, O₂ at 2.3 Å (the cut goes through a plane of O₂, and leaves it partly filled, with O)", "on_the_relaxed_bare_face": "each element's outermost atom lies at a depth of 0.0 Å for O and 1.7 Å for Te", "hse06_gap_eV": 3.15, "r2scan_rvv10_gap_without_spin_orbit_coupling_eV": 2.13, "spin_orbit_coupling_included": true, "bare_ionisation_energy_eV": 11.16, "bare_electron_affinity_eV": 8.01}, "film": {"formula": "Gd3GaO6", "space_group": "Cmc2_1", "lattice_lengths_A": [8.907, 11.164, 5.448], "face": "(110)", "cells_in_the_ending": 1, "outer_planes_before_relaxing": "O, GdO at 0.4 Å, GaO at 1.2 Å, GdO at 1.9 Å", "on_the_relaxed_bare_face": "each element's outermost atom lies at a depth of 0.0 Å for O, 0.2 Å for Gd and 0.7 Å for Ga", "note": "The lattice lengths are the unstrained crystal's, and the bare levels the strained film's.", "hse06_gap_eV": 5.33, "r2scan_rvv10_gap_without_spin_orbit_coupling_eV": 4.24, "spin_orbit_coupling_included": true, "bare_ionisation_energy_eV": 6.08, "bare_electron_affinity_eV": 0.76}, "fit": "2 cells of Gd₃GaO₆(110) on 3 of TeO₃(01-12), with [001] along [01-1-1], in 75.9 Å² and 264 atoms; the film is strained by +2.6% and −4.9% in the plane and +1.0% along its normal", "values": {"valence_offset_eV": 1.96, "conduction_offset_eV": 4.13, "work_of_separation_J_per_m2": 1.88, "shortest_distance_across_A": 1.95, "interface_dipole_eV": -3.12, "alignment": "staggered (type II), with the lower conduction edge in TeO₃ and the higher valence edge in Gd₃GaO₆"}, "standard_errors": {}, "definitions": {"valence_offset_eV": "The film's valence edge less the substrate's.", "conduction_offset_eV": "The film's conduction edge less the substrate's.", "work_of_separation_J_per_m2": "The energy to part the interface into two relaxed slabs, with the film still strained.", "shortest_distance_across_A": "The shortest distance between an atom of the substrate and one of the film.", "interface_dipole_eV": "How far joining raises the film's levels against the substrate's, from where a common vacuum level puts them."}, "search": ["the learned potential PET-MAD, with D3's dispersion, relaxed 32 placings, and has a work of separation of 2.02 J/m² for this one", "TeO₃ ends, before relaxing and in one cell of its face, in O, O₂ at 1.3 Å, Te₂ at 1.8 Å, O₂ at 2.3 Å (the cut goes through a plane of O₂, and leaves it partly filled, with O)", "Gd₃GaO₆ ends, before relaxing and in one cell of its face, in O, GdO at 0.4 Å, GaO at 1.2 Å, GdO at 1.9 Å", "the potential has no spin, and was given Y in place of Gd"], "other_endings": [], "bonding": "shortest distance across 1.95 Å (O–Te, the film's atom first); contacts within 1.17 times their covalent radii and 0.7 Å of both atoms' shortest: O–Te 2.6 per nm² at 1.95–1.97 Å, Ga–O 1.3 per nm² at 2.16 Å, Gd–O 9.2 per nm² at 2.30–2.73 Å", "structure": {"cell_A": [[0.0, 5.181, 0.0], [-14.649, 0.0, 0.0], [0.0, 0.0, 56.0]], "symbols": "O O O Te Te O O O O O O Te Te O O O O O O Te Te O O O O O O Te Te O O O O O O Te Te O O O O O O Te Te O O O O O O Te Te O O O O O O Te Te O O O O O O Te Te O O O O O O Te Te O O O O O O Te Te O O O O O O Te Te O O O O O O Te Te O O O O O O Te Te O O O O O O Te Te O O O O O O Te Te O O O O O O Te Te O O O O O O Te Te O O O O Gd O Ga O Gd O O Gd O O Gd O O Gd O Ga O Gd O O Gd O Ga O Gd O O Gd O O Gd O O Gd O Ga O Gd O O Gd O Ga O Gd O O Gd O O Gd O O Gd O Ga O Gd O O Gd O Ga O Gd O O Gd O O Gd O O Gd O Ga O Gd O O Gd O Ga O Gd O O Gd O O Gd O O Gd O Ga O Gd O O Gd O Ga O Gd O O Gd O O Gd O O Gd O Ga O Gd O", "substrate_atoms": 144, "positions_from_the_learned_potential_A": [[-7.96, 4.13, 6.99], [-5.63, 5.04, 8.26], [-6.3, 2.42, 8.16], [-7.31, 4.05, 8.66], [-9.78, 1.45, 9.01], [-8.86, 3.06, 9.39], [-8.12, 0.57, 9.3], [-5.68, 1.29, 10.7], [-6.63, 3.9, 10.53], [-8.2, 2.1, 11.87], [-8.91, 4.71, 11.86], [-9.76, 1.15, 12.44], [-7.32, 3.75, 12.37], [-6.45, 0.19, 12.92], [-5.76, 2.78, 12.92], [-8.01, 3.6, 14.2], [-9.08, 1.01, 14.2], [-5.76, 4.43, 15.47], [-6.45, 1.84, 15.47], [-7.32, 3.46, 15.97], [-9.77, 0.87, 15.97], [-8.89, 2.49, 16.47], [-8.2, 5.08, 16.47], [-5.57, 0.72, 17.74], [-6.64, 3.31, 17.74], [-8.2, 1.55, 19.02], [-8.89, 4.14, 19.02], [-9.77, 0.58, 19.52], [-7.32, 3.17, 19.52], [-6.45, 4.79, 20.02], [-5.76, 2.2, 20.02], [-8.01, 3.02, 21.29], [-9.08, 0.43, 21.29], [-5.76, 3.85, 22.57], [-6.45, 1.26, 22.57], [-7.33, 2.89, 23.09], [-9.76, 0.3, 23.07], [-8.91, 1.94, 23.63], [-8.19, 4.52, 23.64], [-5.59, 0.11, 24.9], [-6.61, 2.76, 24.9], [-8.13, 0.96, 26.11], [-8.91, 3.51, 26.2], [-9.7, 0.03, 26.65], [-7.3, 2.58, 26.7], [-6.42, 4.17, 27.31], [-5.75, 1.58, 27.21], [-9.13, 5.08, 28.44], [-3.07, 4.13, 6.99], [-0.75, 5.04, 8.26], [-1.41, 2.42, 8.16], [-2.43, 4.05, 8.66], [-4.9, 1.45, 9.01], [-3.97, 3.06, 9.39], [-3.23, 0.57, 9.3], [-0.8, 1.29, 10.7], [-1.75, 3.9, 10.53], [-3.31, 2.1, 11.87], [-4.03, 4.71, 11.86], [-4.88, 1.15, 12.44], [-2.44, 3.75, 12.37], [-1.56, 0.19, 12.92], [-0.88, 2.78, 12.92], [-3.13, 3.6, 14.2], [-4.2, 1.01, 14.2], [-0.88, 4.43, 15.47], [-1.56, 1.84, 15.47], [-2.44, 3.46, 15.97], [-4.88, 0.87, 15.97], [-4.01, 2.49, 16.47], [-3.32, 5.08, 16.47], [-0.69, 0.72, 17.74], [-1.76, 3.31, 17.74], [-3.32, 1.55, 19.02], [-4.01, 4.14, 19.02], [-4.88, 0.58, 19.52], [-2.44, 3.17, 19.52], [-1.56, 4.79, 20.02], [-0.88, 2.2, 20.02], [-3.13, 3.02, 21.29], [-4.2, 0.43, 21.29], [-0.88, 3.85, 22.57], [-1.56, 1.26, 22.57], [-2.45, 2.89, 23.0], [-4.88, 0.29, 23.09], [-4.0, 1.94, 23.6], [-3.29, 4.5, 23.62], [-0.7, 0.14, 24.93], [-1.56, 2.76, 24.71], [-3.3, 0.87, 25.91], [-4.1, 3.39, 26.1], [-4.86, 5.15, 26.69], [-2.45, 2.5, 26.28], [-1.76, 4.06, 27.15], [-1.1, 1.53, 27.2], [-4.02, 5.08, 28.31], [-12.84, 4.13, 6.99], [-10.51, 5.04, 8.26], [-11.18, 2.42, 8.16], [-12.2, 4.05, 8.66], [-0.01, 1.45, 9.01], [-13.74, 3.06, 9.39], [-13.0, 0.57, 9.3], [-10.56, 1.29, 10.7], [-11.51, 3.9, 10.53], [-13.08, 2.1, 11.87], [-13.79, 4.71, 11.86], [-14.64, 1.15, 12.44], [-12.21, 3.75, 12.37], [-11.33, 0.19, 12.92], [-10.64, 2.78, 12.92], [-12.89, 3.6, 14.2], [-13.96, 1.01, 14.2], [-10.64, 4.43, 15.47], [-11.33, 1.84, 15.47], [-12.21, 3.46, 15.97], [0.0, 0.87, 15.97], [-13.77, 2.49, 16.47], [-13.09, 5.08, 16.47], [-10.45, 0.72, 17.74], [-11.52, 3.31, 17.74], [-13.09, 1.55, 19.02], [-13.77, 4.14, 19.02], [0.0, 0.58, 19.52], [-12.21, 3.17, 19.52], [-11.33, 4.79, 20.02], [-10.64, 2.2, 20.02], [-12.89, 3.02, 21.29], [-13.96, 0.43, 21.29], [-10.64, 3.85, 22.57], [-11.33, 1.26, 22.57], [-12.21, 2.88, 23.08], [-14.64, 0.29, 23.08], [-13.78, 1.91, 23.65], [-13.08, 4.5, 23.65], [-10.48, 0.16, 24.91], [-11.54, 2.73, 24.93], [-13.1, 0.91, 26.31], [-13.87, 3.47, 26.26], [-0.08, 5.12, 26.76], [-12.25, 2.57, 26.7], [-11.28, 4.21, 27.25], [-10.62, 1.65, 27.25], [-14.37, 5.02, 28.58], [-10.75, 5.15, 49.01], [-8.66, 0.61, 48.77], [-6.67, 5.02, 48.79], [-5.05, 0.59, 48.33], [-5.17, 2.37, 47.99], [-10.65, 3.44, 47.38], [-8.62, 2.25, 47.51], [-8.84, 4.77, 46.93], [-6.82, 3.62, 46.86], [-4.88, 4.87, 46.61], [-10.76, 2.27, 45.51], [-8.68, 1.06, 45.33], [-6.73, 2.24, 45.11], [-7.03, 4.84, 44.82], [-5.11, 0.81, 44.69], [-10.36, 5.02, 44.09], [-10.52, 3.22, 43.96], [-8.99, 2.34, 43.35], [-7.02, 3.43, 43.2], [-4.51, 2.45, 42.88], [-5.35, 5.04, 42.31], [-10.19, 0.8, 41.99], [-8.19, 4.92, 41.84], [-6.67, 0.63, 41.22], [-6.87, 2.43, 41.08], [-4.78, 3.38, 40.51], [-10.15, 2.23, 40.32], [-10.49, 4.82, 40.09], [-8.5, 3.65, 39.81], [-6.41, 4.91, 39.62], [-5.07, 2.31, 38.53], [-10.32, 1.05, 38.36], [-8.34, 2.23, 38.07], [-8.66, 4.82, 37.85], [-6.72, 0.83, 37.65], [-4.68, 5.03, 37.08], [-4.82, 3.22, 36.93], [-10.62, 2.34, 36.32], [-8.64, 3.43, 36.17], [-6.14, 2.45, 35.85], [-6.98, 5.04, 35.28], [-4.5, 0.8, 34.96], [-9.82, 4.92, 34.81], [-8.3, 0.62, 34.21], [-8.46, 2.42, 34.09], [-6.45, 3.39, 33.34], [-4.59, 2.19, 33.29], [-4.8, 4.78, 33.13], [-10.1, 3.53, 32.79], [-8.12, 4.88, 32.62], [-6.89, 2.27, 31.4], [-4.66, 0.98, 31.29], [-10.02, 2.06, 30.98], [-10.28, 4.62, 30.82], [-8.3, 0.66, 30.61], [-6.36, 4.9, 30.29], [-6.4, 3.18, 29.81], [-4.8, 2.4, 29.57], [-10.19, 3.23, 29.19], [-7.86, 2.51, 28.62], [-3.43, 5.15, 49.01], [-1.34, 0.61, 48.77], [-13.99, 5.02, 48.79], [-12.37, 0.59, 48.33], [-12.49, 2.37, 47.99], [-3.32, 3.44, 47.38], [-1.3, 2.25, 47.51], [-1.52, 4.77, 46.93], [-14.15, 3.62, 46.86], [-12.2, 4.87, 46.61], [-3.43, 2.27, 45.51], [-1.36, 1.06, 45.33], [-14.06, 2.24, 45.11], [-14.36, 4.84, 44.82], [-12.44, 0.81, 44.69], [-3.04, 5.02, 44.09], [-3.19, 3.22, 43.96], [-1.67, 2.34, 43.35], [-14.34, 3.43, 43.2], [-11.83, 2.45, 42.88], [-12.68, 5.04, 42.31], [-2.87, 0.8, 41.99], [-0.87, 4.92, 41.84], [-13.99, 0.63, 41.22], [-14.19, 2.43, 41.08], [-12.1, 3.38, 40.51], [-2.83, 2.23, 40.32], [-3.17, 4.82, 40.09], [-1.17, 3.65, 39.81], [-13.73, 4.91, 39.62], [-12.39, 2.31, 38.53], [-3.0, 1.05, 38.36], [-1.01, 2.23, 38.07], [-1.34, 4.82, 37.85], [-14.05, 0.83, 37.65], [-12.01, 5.03, 37.08], [-12.15, 3.22, 36.93], [-3.3, 2.34, 36.32], [-1.32, 3.43, 36.17], [-13.46, 2.45, 35.85], [-14.3, 5.04, 35.28], [-11.82, 0.8, 34.96], [-2.49, 4.92, 34.81], [-0.96, 0.66, 34.25], [-1.09, 2.46, 34.06], [-13.74, 3.46, 33.08], [-11.78, 2.17, 33.27], [-11.99, 4.74, 33.19], [-2.82, 3.61, 32.86], [-0.8, 4.91, 32.68], [-13.78, 2.1, 31.32], [-11.94, 0.86, 31.44], [-2.65, 2.11, 31.3], [-2.9, 4.8, 30.93], [-0.85, 0.8, 30.71], [-13.51, 4.62, 30.89], [-13.91, 3.3, 29.72], [-12.5, 2.56, 28.66], [-2.93, 3.37, 29.43], [-0.9, 2.63, 29.43]], "relaxed_positions_A": [[-7.96, 4.13, 6.99], [-5.63, 5.04, 8.26], [-6.3, 2.42, 8.16], [-7.31, 4.05, 8.66], [-9.78, 1.45, 9.01], [-8.86, 3.06, 9.39], [-8.12, 0.57, 9.3], [-5.68, 1.29, 10.7], [-6.63, 3.9, 10.53], [-8.2, 2.1, 11.87], [-8.91, 4.71, 11.86], [-9.76, 1.15, 12.44], [-7.32, 3.75, 12.37], [-6.45, 0.19, 12.92], [-5.76, 2.78, 12.92], [-8.01, 3.6, 14.2], [-9.08, 1.01, 14.2], [-5.76, 4.43, 15.47], [-6.45, 1.84, 15.47], [-7.32, 3.46, 15.97], [-9.77, 0.87, 15.97], [-8.89, 2.49, 16.47], [-8.2, 5.08, 16.47], [-5.57, 0.72, 17.74], [-6.64, 3.31, 17.74], [-8.2, 1.55, 19.02], [-8.89, 4.14, 19.02], [-9.77, 0.58, 19.52], [-7.32, 3.17, 19.52], [-6.45, 4.79, 20.02], [-5.76, 2.2, 20.02], [-8.01, 3.02, 21.29], [-9.08, 0.43, 21.29], [-5.76, 3.85, 22.57], [-6.45, 1.26, 22.57], [-7.32, 2.88, 23.09], [-9.76, 0.29, 23.08], [-8.9, 1.92, 23.58], [-8.2, 4.51, 23.59], [-5.6, 0.14, 24.86], [-6.65, 2.76, 24.88], [-8.15, 1.0, 26.12], [-8.88, 3.54, 26.2], [-9.68, 0.05, 26.65], [-7.29, 2.6, 26.71], [-6.41, 4.2, 27.23], [-5.74, 1.61, 27.13], [-9.17, 5.12, 28.44], [-3.07, 4.13, 6.99], [-0.75, 5.04, 8.26], [-1.41, 2.42, 8.16], [-2.43, 4.05, 8.66], [-4.9, 1.45, 9.01], [-3.97, 3.06, 9.39], [-3.23, 0.57, 9.3], [-0.8, 1.29, 10.7], [-1.75, 3.9, 10.53], [-3.31, 2.1, 11.87], [-4.03, 4.71, 11.86], [-4.88, 1.15, 12.44], [-2.44, 3.75, 12.37], [-1.56, 0.19, 12.92], [-0.88, 2.78, 12.92], [-3.13, 3.6, 14.2], [-4.2, 1.01, 14.2], [-0.88, 4.43, 15.47], [-1.56, 1.84, 15.47], [-2.44, 3.46, 15.97], [-4.88, 0.87, 15.97], [-4.01, 2.49, 16.47], [-3.32, 5.08, 16.47], [-0.69, 0.72, 17.74], [-1.76, 3.31, 17.74], [-3.32, 1.55, 19.02], [-4.01, 4.14, 19.02], [-4.88, 0.58, 19.52], [-2.44, 3.17, 19.52], [-1.56, 4.79, 20.02], [-0.88, 2.2, 20.02], [-3.13, 3.02, 21.29], [-4.2, 0.43, 21.29], [-0.88, 3.85, 22.57], [-1.56, 1.26, 22.57], [-2.44, 2.89, 23.01], [-4.89, 0.29, 23.09], [-4.0, 1.93, 23.54], [-3.3, 4.5, 23.56], [-0.66, 0.13, 24.89], [-1.65, 2.75, 24.74], [-3.33, 0.9, 25.86], [-4.1, 3.47, 26.0], [-4.84, 5.17, 26.66], [-2.49, 2.52, 26.35], [-1.7, 4.11, 27.1], [-1.06, 1.54, 27.12], [-4.01, 5.09, 28.27], [-12.84, 4.13, 6.99], [-10.51, 5.04, 8.26], [-11.18, 2.42, 8.16], [-12.2, 4.05, 8.66], [-0.01, 1.45, 9.01], [-13.74, 3.06, 9.39], [-13.0, 0.57, 9.3], [-10.56, 1.29, 10.7], [-11.51, 3.9, 10.53], [-13.08, 2.1, 11.87], [-13.79, 4.71, 11.86], [-14.64, 1.15, 12.44], [-12.21, 3.75, 12.37], [-11.33, 0.19, 12.92], [-10.64, 2.78, 12.92], [-12.89, 3.6, 14.2], [-13.96, 1.01, 14.2], [-10.64, 4.43, 15.47], [-11.33, 1.84, 15.47], [-12.21, 3.46, 15.97], [0.0, 0.87, 15.97], [-13.77, 2.49, 16.47], [-13.09, 5.08, 16.47], [-10.45, 0.72, 17.74], [-11.52, 3.31, 17.74], [-13.09, 1.55, 19.02], [-13.77, 4.14, 19.02], [0.0, 0.58, 19.52], [-12.21, 3.17, 19.52], [-11.33, 4.79, 20.02], [-10.64, 2.2, 20.02], [-12.89, 3.02, 21.29], [-13.96, 0.43, 21.29], [-10.64, 3.85, 22.57], [-11.33, 1.26, 22.57], [-12.21, 2.88, 23.09], [-14.65, 0.29, 23.09], [-13.77, 1.91, 23.6], [-13.08, 4.5, 23.6], [-10.44, 0.16, 24.89], [-11.56, 2.74, 24.9], [-13.09, 0.94, 26.28], [-13.84, 3.5, 26.22], [-0.05, 5.14, 26.75], [-12.25, 2.58, 26.69], [-11.26, 4.21, 27.19], [-10.62, 1.66, 27.17], [-14.3, 5.02, 28.55], [-10.75, 5.11, 49.12], [-8.66, 0.57, 48.88], [-6.66, 4.98, 48.9], [-5.04, 0.55, 48.44], [-5.16, 2.32, 48.1], [-10.64, 3.4, 47.49], [-8.62, 2.21, 47.62], [-8.84, 4.72, 47.05], [-6.82, 3.57, 46.98], [-4.87, 4.83, 46.73], [-10.75, 2.22, 45.62], [-8.68, 1.02, 45.44], [-6.73, 2.19, 45.22], [-7.03, 4.79, 44.93], [-5.11, 0.76, 44.8], [-10.36, 4.98, 44.2], [-10.52, 3.18, 44.08], [-8.99, 2.29, 43.46], [-7.01, 3.38, 43.31], [-4.51, 2.4, 42.99], [-5.35, 5.0, 42.42], [-10.19, 0.76, 42.1], [-8.19, 4.88, 41.96], [-6.66, 0.59, 41.34], [-6.87, 2.38, 41.19], [-4.78, 3.34, 40.62], [-10.15, 2.19, 40.43], [-10.49, 4.78, 40.21], [-8.49, 3.61, 39.92], [-6.4, 4.87, 39.73], [-5.06, 2.26, 38.65], [-10.32, 1.01, 38.47], [-8.33, 2.19, 38.18], [-8.66, 4.78, 37.96], [-6.72, 0.79, 37.77], [-4.68, 4.99, 37.19], [-4.82, 3.18, 37.05], [-10.62, 2.29, 36.43], [-8.64, 3.38, 36.28], [-6.13, 2.4, 35.96], [-6.98, 5.0, 35.39], [-4.49, 0.76, 35.07], [-9.82, 4.88, 34.93], [-8.3, 0.57, 34.33], [-8.48, 2.36, 34.15], [-6.45, 3.34, 33.5], [-4.57, 2.16, 33.34], [-4.78, 4.75, 33.18], [-10.09, 3.51, 32.87], [-8.08, 4.87, 32.71], [-6.89, 2.28, 31.45], [-4.68, 0.96, 31.35], [-10.01, 2.05, 31.01], [-10.26, 4.59, 30.86], [-8.28, 0.63, 30.69], [-6.33, 4.9, 30.25], [-6.4, 3.17, 29.86], [-4.83, 2.37, 29.56], [-10.19, 3.21, 29.21], [-7.84, 2.53, 28.6], [-3.43, 5.11, 49.12], [-1.33, 0.57, 48.88], [-13.99, 4.98, 48.9], [-12.37, 0.55, 48.44], [-12.49, 2.32, 48.1], [-3.32, 3.4, 47.49], [-1.3, 2.21, 47.62], [-1.51, 4.72, 47.05], [-14.14, 3.57, 46.98], [-12.2, 4.83, 46.73], [-3.43, 2.22, 45.62], [-1.35, 1.02, 45.44], [-14.05, 2.19, 45.22], [-14.35, 4.79, 44.93], [-12.43, 0.76, 44.8], [-3.03, 4.98, 44.2], [-3.19, 3.18, 44.08], [-1.67, 2.29, 43.46], [-14.34, 3.38, 43.31], [-11.83, 2.4, 42.99], [-12.67, 5.0, 42.42], [-2.87, 0.76, 42.1], [-0.86, 4.88, 41.96], [-13.99, 0.59, 41.34], [-14.19, 2.38, 41.19], [-12.1, 3.34, 40.62], [-2.83, 2.19, 40.43], [-3.17, 4.78, 40.21], [-1.17, 3.61, 39.92], [-13.73, 4.87, 39.73], [-12.39, 2.26, 38.65], [-3.0, 1.01, 38.47], [-1.01, 2.19, 38.18], [-1.33, 4.78, 37.96], [-14.05, 0.79, 37.77], [-12.0, 4.99, 37.19], [-12.14, 3.18, 37.05], [-3.29, 2.29, 36.43], [-1.31, 3.38, 36.28], [-13.46, 2.4, 35.96], [-14.3, 5.0, 35.39], [-11.82, 0.76, 35.07], [-2.49, 4.88, 34.93], [-0.96, 0.61, 34.35], [-1.1, 2.4, 34.12], [-13.75, 3.4, 33.24], [-11.79, 2.14, 33.34], [-11.98, 4.71, 33.24], [-2.8, 3.58, 32.93], [-0.78, 4.91, 32.75], [-13.79, 2.11, 31.35], [-11.92, 0.85, 31.49], [-2.65, 2.08, 31.3], [-2.89, 4.77, 30.96], [-0.83, 0.76, 30.72], [-13.5, 4.6, 30.88], [-13.89, 3.27, 29.74], [-12.49, 2.56, 28.62], [-2.94, 3.36, 29.42], [-0.87, 2.62, 29.4]], "largest_force_eV_per_A": 0.026}, "notes_on_the_results": {"warnings": ["Alone, the slab of TeO₃ has states deep in its gap, as a face that isn't fully reconstructed does. Its bare levels, the dipole and the work may therefore be far from a real surface's, and so may the line-up where the crystals hardly bond.", "The joined cell has next to no gap in r²SCAN, so the offsets depend on how the states there are filled."]}, "run_times": ["structure search with the learned potential PET-MAD and D3 (264 atoms): 1,155 s on 16 vCPUs (AMD EPYC).", "r²SCAN+rVV10 potentials and edges of a bulk crystal in our DFT code (8 atoms): 7 s on 16 vCPUs (Intel Xeon).", "HSE06 band edges of a bulk crystal in our DFT code (8 atoms): 11 s on 16 vCPUs (AMD EPYC).", "r²SCAN+rVV10 potentials and edges of a bulk crystal in our DFT code (20 atoms): 8 s on 16 vCPUs (AMD EPYC).", "HSE06 band edges of a bulk crystal in our DFT code (20 atoms): 67 s on 60 vCPUs (AMD EPYC).", "r²SCAN+rVV10 relaxation of a slab in our DFT code, 3 runs (120 to 264 atoms): 1,142 to 15,364 s each on 16 vCPUs (Intel Xeon).", "r²SCAN+rVV10 single point of a slab in our DFT code, 2 runs (120 to 264 atoms): 333 to 4,019 s each on 16 vCPUs (Intel Xeon).", "r²SCAN+rVV10 relaxation of a slab in our DFT code (144 atoms): 388 s on 16 vCPUs (AMD EPYC).", "r²SCAN+rVV10 single point of a slab in our DFT code (144 atoms): 107 s on 16 vCPUs (AMD EPYC)."]}